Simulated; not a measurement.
{"material": "Aem2 Ta₃S₂(010) on P-43m Cu₃NbS₄(110)", "family": "metals on semiconductors and insulators", "design": {"substrate": "Cu3NbS4", "film": "Ta3S2", "fit": 1}, "method": "One abrupt interface between two stoichiometric slabs in vacuum, at 0 K, with the film strained to the substrate. Indices are on the axes of each space group's standard setting. Each crystal was relaxed beforehand in r²SCAN+rVV10 in VASP. The learned potential PET-MAD ranked its faces and endings, and with D3 chose the arrangement, and but for magnetic metals and some other magnets set the film's thinning and inner displacements and each slab's far face, which DFT holds as they are. r²SCAN+rVV10 in our DFT code (PAW, 480 eV, dipole correction) relaxed up to 6 Å on each side of the interface, and the same atoms of each slab alone, for up to three pairs of endings. The values are those of the pair with the highest work of separation less the cost of its two cuts, which is the potential's less what the bare slabs gain in DFT. That pair's bare substrate is then looked up in a table, made once beforehand, of the slabs that this library's calculations relaxed for the same cut of that face. The lowest in the same cell and on the same k-mesh is taken, unless one on another mesh, or in a smaller cell that tiles this one, is clearly lower. Any with more paired anions is passed over. The table's slab is run as it stands, in this cell and on this k-mesh, and here it's 0.22 J/m² lower than the search's own. So the work of separation, the substrate's bare levels and the dipole are that slab's. The bare film is the search's own, and may not be its lowest. The film is then joined to that slab again, as it is wherever under 0.5 J/m² of work is left. On that build the new cell ends 0.14 J/m² above the first, so the first is reported, with none of its values from that build. The field that carries the joined cell's band edges to the interface is still fitted with the search's own slab. Band edges are those of the unstrained bulk crystals in HSE06, plus any spin–orbit shift, lined up by the atoms' potentials in each slab's middle, and followed to the interface along any field there. The spin–orbit shifts of Cu₃NbS₄ are from r²SCAN in VASP.", "check_against_measurements": {"summary": "The barriers were compared with published measurements on 249 pairs, whatever face was measured and with a pair's two barriers related by its measured gap, and were 0.45 eV off for electrons and 0.53 for holes (root mean square), with the largest misses on wide gaps. Their differences between two substrates under one metal beat predicting none, though for electrons only narrowly without the gaps of over 5 eV, but those between two metals on one substrate didn't: they were 0.44 eV off against 0.38, though 70% of those measured at 0.2 eV or more had the right sign. The works were compared with those of 62 pairs, mostly from liquid drops on ceramics or glass and then raised by 28% (the median by which the solid metals' calculated surface energies exceed their liquids' measured surface tensions), and were 0.76 J/m² too high on average, most of all on nitrides, SiC and diamond, and their differences were worse than predicting none (1.04 against 0.54 J/m²). The dipole is unchecked. Where two metals' barriers were calculated to differ by 0.65 eV or more, the measured difference was typically a third of that, so a ranking of metals is the calculation's, and may not hold in real contacts. The 25 electron barriers that were calculated at 0.6 eV or less, with 1.5 eV or more for holes, were 0.5 eV too low on average. About a fifth of the library was added after this comparison: most of its magnets, ordered alloys and semimetals, every crystal of over 24 atoms, and those with Pr, Nd or a noble gas. Eleven electron barriers with those metals, seven of them Cr's, were then 0.77 eV off, or 0.43 without Cr on BN, which was 2.2 eV too low. Three more were stopped unfinished.", "properties": {"electron barrier": {"bar": "missed, with an error in a change of substrate of 0.63 eV, against a bar of 0.40 and 1.31 for predicting no change", "least_change_taken_as_resolved": "0.65 eV"}, "hole barrier": {"bar": "missed, with an error in a change of substrate of 0.80 eV, against a bar of 0.40 and 1.71 for predicting no change", "least_change_taken_as_resolved": "0.8 eV"}}, "failed": {"a barrier's change between two metals on one substrate": "an error of 0.44 eV, against a bar of 0.40 and 0.38 for predicting no change", "work of separation": "an error in a change of 1.04 J/m², against a bar of 0.45 and 0.54 for predicting no change"}}, "known_limit": "Against measurements of liquid metals on crystals with a gap, this method's works of separation did worse than predicting no change. They are those of ideal, clean faces, and can be many times the measured ones, above all on diamond, SiC and nitrides.", "warnings": ["Nothing tests how far the two crystals would react in time, or whether this interface could be grown. Other faces, endings or oxygen contents can give very different values."], "caution": "Some of these results are doubtful; see the notes after them.", "substrate": {"formula": "Cu3NbS4", "space_group": "P-43m", "lattice_lengths_A": [5.448, 5.448, 5.448], "face": "(110)", "cells_in_the_ending": 1, "outer_planes_before_relaxing": "CuS, CuNbS₂ at 1.9 Å (the cut goes through a plane of Cu₂S₂, and leaves it partly filled, with CuS)", "on_the_relaxed_bare_face": "each element's outermost atom lies at a depth of 0.0 Å for S, 1.7 Å for Nb and 1.9 Å for Cu", "hse06_gap_eV": 2.58, "r2scan_rvv10_gap_without_spin_orbit_coupling_eV": 1.81, "spin_orbit_coupling_included": true, "bare_ionisation_energy_eV": 7.5, "bare_electron_affinity_eV": 4.92}, "film": {"formula": "Ta3S2", "space_group": "Aem2", "lattice_lengths_A": [7.476, 17.226, 5.619], "face": "(010)", "cells_in_the_ending": 1, "outer_planes_before_relaxing": "S₂, Ta₂S₂ at 1.2 Å, Ta₂ at 2.2 Å", "on_the_relaxed_bare_face": "each element's outermost atom lies at a depth of 0.0 Å for S and 1.3 Å for Ta", "note": "The lattice lengths are the unstrained crystal's, and the bare levels the strained film's.", "bare_work_function_eV": 4.91}, "fit": "1 cell of Ta₃S₂(010) on 1 of Cu₃NbS₄(110), with [001] along [001], in 42.0 Å² and 80 atoms; the film is strained by +3.0% and −3.0% in the plane and +0.5% along its normal", "values": {"electron_barrier_eV": 1.73, "hole_barrier_eV": 0.84, "work_of_separation_J_per_m2": 0.47, "shortest_distance_across_A": 2.26, "interface_dipole_eV": -1.74}, "standard_errors": {}, "definitions": {"electron_barrier_eV": "The substrate's conduction edge less the Fermi level.", "hole_barrier_eV": "The Fermi level less the substrate's valence edge.", "work_of_separation_J_per_m2": "The energy to part the interface into two relaxed slabs, with the film still strained.", "shortest_distance_across_A": "The shortest distance between an atom of the substrate and one of the film.", "interface_dipole_eV": "How far joining raises the film's levels against the substrate's, from where a common vacuum level puts them."}, "search": ["the learned potential PET-MAD, with D3's dispersion, relaxed 32 placings, and has a work of separation of 0.79 J/m² for this one, against its own bare slabs", "Cu₃NbS₄ ends, before relaxing and in one cell of its face, in CuS, CuNbS₂ at 1.9 Å (the cut goes through a plane of Cu₂S₂, and leaves it partly filled, with CuS)", "Ta₃S₂ ends, before relaxing and in one cell of its face, in S₂, Ta₂S₂ at 1.2 Å, Ta₂ at 2.2 Å"], "other_endings": [], "bonding": "shortest distance across 2.26 Å (S–Cu, the film's atom first); contacts within 1.17 times their covalent radii and 0.7 Å of both atoms' shortest: S–Cu 4.8 per nm² at 2.26–2.48 Å, Ta–Cu 2.4 per nm² at 2.90 Å, Ta–S 2.4 per nm² at 3.03 Å", "structure": {"cell_A": [[5.448, 0.0, 0.0], [0.0, 7.704, 0.0], [0.0, 0.0, 50.4]], "symbols": "Cu S Cu Nb S S S Cu Cu S Cu Nb S S S Cu Cu S Cu Nb S S S Cu Cu S Cu Nb S S S Cu Cu S Cu Nb S S S Cu S S Ta Ta S S Ta Ta Ta Ta Ta Ta Ta Ta S S Ta Ta S S S S Ta Ta S S Ta Ta Ta Ta Ta Ta Ta Ta S S Ta Ta S S", "substrate_atoms": 40, "positions_from_the_learned_potential_A": [[2.97, 5.98, 7.39], [4.18, 4.19, 6.95], [0.01, 3.94, 8.88], [2.74, 3.85, 8.77], [1.4, 5.81, 8.95], [1.36, 2.04, 8.84], [4.03, 3.81, 10.69], [2.67, 1.93, 10.74], [2.77, 5.74, 10.8], [4.06, 0.0, 10.81], [0.0, 0.0, 12.69], [2.72, 0.0, 12.69], [1.39, 1.89, 12.69], [1.39, 5.82, 12.69], [4.06, 0.0, 14.58], [2.72, 5.78, 14.62], [2.72, 1.93, 14.62], [4.06, 3.85, 14.66], [0.0, 3.85, 16.55], [2.72, 3.85, 16.55], [1.39, 5.74, 16.55], [1.39, 1.96, 16.55], [4.06, 3.85, 18.43], [2.72, 1.93, 18.47], [2.72, 5.78, 18.47], [4.06, 0.0, 18.51], [0.0, 0.0, 20.4], [2.72, 0.0, 20.4], [1.39, 1.89, 20.4], [1.39, 5.82, 20.4], [4.06, 0.01, 22.28], [2.75, 5.78, 22.33], [2.69, 1.94, 22.32], [4.03, 3.85, 22.37], [0.03, 3.93, 24.17], [2.73, 3.82, 24.28], [1.46, 5.8, 24.26], [1.34, 2.02, 24.19], [4.17, 3.89, 26.08], [2.78, 5.79, 26.13], [1.45, 6.84, 43.45], [4.18, 4.46, 43.45], [3.5, 6.43, 42.15], [0.78, 4.88, 42.15], [4.11, 1.08, 42.17], [1.39, 2.53, 42.17], [0.78, 0.14, 41.23], [3.5, 3.47, 41.23], [2.18, 5.67, 39.77], [4.9, 5.64, 39.78], [3.56, 0.59, 39.81], [0.83, 3.02, 39.81], [3.48, 3.48, 38.37], [0.76, 0.13, 38.38], [1.4, 2.5, 37.49], [4.12, 1.11, 37.49], [0.78, 4.88, 37.36], [3.5, 6.43, 37.36], [4.14, 4.34, 36.19], [1.41, 6.98, 36.19], [4.14, 6.98, 34.77], [1.42, 4.34, 34.77], [0.78, 6.44, 33.6], [3.5, 4.88, 33.6], [1.4, 1.11, 33.47], [4.12, 2.5, 33.47], [3.48, 0.13, 32.59], [0.75, 3.48, 32.58], [4.89, 5.67, 31.17], [2.17, 5.64, 31.16], [0.83, 0.59, 31.15], [3.54, 3.03, 31.17], [0.78, 3.46, 29.75], [3.47, 0.13, 29.73], [4.12, 2.49, 28.89], [1.39, 1.09, 28.77], [3.5, 4.86, 28.72], [0.75, 6.44, 28.79], [1.35, 4.45, 27.56], [4.16, 6.98, 27.49]], "relaxed_positions_A": [[2.97, 5.98, 7.39], [4.18, 4.19, 6.95], [0.01, 3.94, 8.88], [2.74, 3.85, 8.77], [1.4, 5.81, 8.95], [1.36, 2.04, 8.84], [4.03, 3.81, 10.69], [2.67, 1.93, 10.74], [2.77, 5.74, 10.8], [4.06, 0.0, 10.81], [0.0, 0.0, 12.69], [2.72, 0.0, 12.69], [1.39, 1.89, 12.69], [1.39, 5.82, 12.69], [4.06, 0.0, 14.58], [2.72, 5.78, 14.62], [2.72, 1.93, 14.62], [4.06, 3.85, 14.66], [0.0, 3.85, 16.55], [2.72, 3.85, 16.55], [1.39, 5.74, 16.55], [1.39, 1.96, 16.55], [4.06, 3.85, 18.43], [2.72, 1.93, 18.47], [2.72, 5.78, 18.47], [4.06, 0.0, 18.51], [0.0, 0.0, 20.4], [2.72, 0.0, 20.4], [1.39, 1.89, 20.4], [1.39, 5.82, 20.4], [4.07, 0.01, 22.28], [2.76, 5.77, 22.33], [2.7, 1.93, 22.3], [4.05, 3.85, 22.34], [0.04, 3.93, 24.14], [2.75, 3.8, 24.26], [1.5, 5.78, 24.27], [1.34, 2.0, 24.16], [4.18, 3.85, 26.05], [2.87, 5.77, 26.11], [1.42, 6.89, 43.55], [4.15, 4.51, 43.55], [3.47, 6.47, 42.25], [0.75, 4.93, 42.25], [4.08, 1.12, 42.27], [1.36, 2.57, 42.27], [0.75, 0.19, 41.33], [3.47, 3.51, 41.33], [2.15, 5.72, 39.87], [4.87, 5.69, 39.87], [3.53, 0.64, 39.91], [0.8, 3.06, 39.91], [3.45, 3.53, 38.47], [0.73, 0.18, 38.48], [1.37, 2.55, 37.59], [4.09, 1.15, 37.59], [0.75, 4.93, 37.46], [3.47, 6.48, 37.46], [4.11, 4.39, 36.29], [1.38, 7.02, 36.29], [4.11, 7.02, 34.87], [1.38, 4.38, 34.86], [0.75, 6.48, 33.7], [3.47, 4.93, 33.7], [1.37, 1.16, 33.57], [4.09, 2.55, 33.57], [3.45, 0.17, 32.69], [0.72, 3.53, 32.68], [4.83, 5.72, 31.26], [2.11, 5.68, 31.26], [0.82, 0.63, 31.24], [3.54, 3.08, 31.26], [0.74, 3.54, 29.81], [3.44, 0.15, 29.79], [4.1, 2.53, 28.96], [1.37, 1.16, 28.87], [3.47, 4.9, 28.81], [0.73, 6.5, 28.86], [1.34, 4.52, 27.61], [4.12, 6.99, 27.55]], "largest_force_eV_per_A": 0.042}, "notes_on_the_results": {"warnings": ["Cu₃NbS₄'s bare levels, and so the dipole, are those of its partly filled plane, and may be far from a real surface's. So may the line-up, where the crystals hardly bond.", "Alone, the slab of Cu₃NbS₄ has rearranged, moving an atom of Cu by 4.0 Å. Its bare levels are that slab's, and the work is measured against it.", "The comparison with measurements had each search's own bare slabs and joined cell, so it doesn't test a work that is found this way."]}, "run_times": ["structure search with the learned potential PET-MAD and D3 (80 atoms): 222 s on 16 vCPUs (Intel Xeon).", "r²SCAN+rVV10 potentials and edges of a bulk crystal in our DFT code (8 atoms): 8 s on 16 vCPUs (Intel Xeon).", "HSE06 band edges of a bulk crystal in our DFT code (8 atoms): 28 s on 16 vCPUs (AMD EPYC).", "r²SCAN+rVV10 relaxation of a slab in our DFT code, 3 runs (40 to 80 atoms): 33 to 216 s each on 16 vCPUs (AMD EPYC, Intel Xeon).", "r²SCAN+rVV10 single point of a slab in our DFT code, 3 runs (40 to 80 atoms): 51 to 158 s each on 16 vCPUs (Intel Xeon).", "r²SCAN+rVV10 single point of the table's slab in our DFT code (40 atoms): 51 s on 16 vCPUs (AMD EPYC).", "r²SCAN+rVV10 single point of a slab in our DFT code, 2 runs (80 atoms): 174 to 565 s each on 16 vCPUs (Intel Xeon).", "r²SCAN+rVV10 single point of a slab in our DFT code, 2 runs (40 atoms): 104 to 148 s each on 8 vCPUs (Intel Xeon).", "potentials and band edges of a bulk crystal in our DFT code, in r²SCAN+rVV10 (8 atoms): 9 s on 16 vCPUs (Intel Xeon).", "search of a film's placings with the learned potential PET-MAD and D3 (80 atoms): 90 s on 16 vCPUs (AMD EPYC).", "r²SCAN+rVV10 relaxation of a slab in our DFT code (80 atoms): 201 s on 16 vCPUs (Intel Xeon).", "HSE06 band edges of Cu₃NbS₄, at listed points and over the zone, in our DFT code (8 atoms): 17 s on 16 vCPUs (AMD EPYC)."]}